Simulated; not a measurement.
{"series": "Re clusters on bare RuAl(110)", "what_changes": "the number of atoms", "about": "These values are gathered from the members' own records, and the series may have further members that aren't given here. A pair of members is compared in the methods that have both. The methods disagree on it if two put it in opposite orders, each by more than any stated margin, and it's otherwise too close to tell if one is within that margin. Signs are counted likewise. A percentage is null where the mean size is within the margin. Agreement between methods doesn't show that they're right.", "quantities": [{"quantity": "heaped less flat, for the whole cluster (positive if flat is lower), in eV", "methods_and_checks": ["Slab DFT in our DFT code, on the lowest flat and heaped clusters that a search with learned potentials and DFT found. Each semilocal method relaxed those, and any hybrid's or VASP's values are single points. A positive binding is a gain. One that breaks or much stretches a bond of the slab counts as reacted, and is used only where no other was found, or where most clusters react. A cluster is heaped if an atom sits on top of others, or stands over 1.2 Å above one and clearly further from the slab, so an upright one counts. Any other is called flat, and can be tilted, puckered or even three-dimensional. Either may be a saddle. This method missed our own marks against measurements. In r²SCAN+rVV10, dimers' binding on metals had a median error of 47% (0.09 eV; always guessing the measured median gives 34%), too strong in 6 of 14, with the right sign in 10 of 11 changes over 0.1 eV. Lone atoms' binding, nearly all on metals, had a median error of 26% (0.53 eV; always guessing the measured median gives 15%), too strong in 21 of 26, with the right sign in 48 of 62 changes over 0.1 eV. Whether the flat cluster of six is the lower gave the observed wetting in 50 of 59 pairs, and wrongly said 'wets' in 9 and 'does not wet' in 0, while guessing that metals alone are wetted gets 50. No nitride, silica or passivated face was among these. The search can miss a form's lowest cluster, and the slab, its mesh or a sheet's cell can be too small. A search of twice the effort from another seed, on 25 random pairs whose surface mostly stays intact, ended over 0.1 eV lower for 8 of 129 structures and as much higher for 1 (by at most 1.2 eV, or 11% of that one's binding against free atoms). It found 6 forms that the first hadn't, and missed 3. With a denser mesh (and a metal one layer thicker) or a wider sheet, the binding per atom of 12 clusters of four against free atoms moved by at most 0.09 eV (2%). Heaped less flat moved by at most 0.11 eV (10% of its mean size), but for one case whose new search missed the lowest heap, by 2.0 eV."], "members": [{"member": "2 atoms", "note": "Its own record lists doubts.", "PBEsol": 3.71, "r²SCAN+rVV10": 3.18, "RPBE": 2.95}, {"member": "3 atoms", "note": "Its own record lists doubts.", "PBEsol": 1.41, "r²SCAN+rVV10": 1.38, "RPBE": 1.06}, {"member": "4 atoms", "note": "Its own record lists doubts.", "PBEsol": 1.95, "r²SCAN+rVV10": 1.92, "RPBE": 1.77}, {"member": "5 atoms", "note": "Its own record lists doubts.", "PBEsol": 0.16, "r²SCAN+rVV10": 0.25, "RPBE": 0.04}, {"member": "6 atoms", "note": "Its own record lists doubts.", "PBEsol": 0.32, "r²SCAN+rVV10": 0.24, "RPBE": 0.29}], "agreement": {"margin": 0.05, "all methods": {"on_each_member's_sign": {"agree": 4, "disagree": 0, "too_close_to_tell": 1}, "on_each_pair's_order": {"agree": 9, "disagree": 0, "too_close_to_tell": 1}}, "r²SCAN+rVV10 against PBEsol": {"on_each_member's_sign": {"agree": 5, "disagree": 0}, "on_each_pair's_order": {"agree": 9, "disagree": 0, "too_close_to_tell": 1}, "mean_difference": -0.116, "mean_absolute_difference_as_percent_of_the_mean_size": 10.1, "mean_absolute_difference_in_changes_between_members_as_percent_of_their_mean_size": 14.8}, "RPBE against PBEsol": {"on_each_member's_sign": {"agree": 4, "disagree": 0, "too_close_to_tell": 1}, "on_each_pair's_order": {"agree": 10, "disagree": 0}, "mean_difference": -0.288, "mean_absolute_difference_as_percent_of_the_mean_size": 19.1, "mean_absolute_difference_in_changes_between_members_as_percent_of_their_mean_size": 19.4}}}, {"quantity": "binding of the last atom, against a lone adatom, in eV", "methods_and_checks": ["Slab DFT in our DFT code, on the lowest flat and heaped clusters that a search with learned potentials and DFT found. Each semilocal method relaxed those, and any hybrid's or VASP's values are single points. A positive binding is a gain. One that breaks or much stretches a bond of the slab counts as reacted, and is used only where no other was found, or where most clusters react. A cluster is heaped if an atom sits on top of others, or stands over 1.2 Å above one and clearly further from the slab, so an upright one counts. Any other is called flat, and can be tilted, puckered or even three-dimensional. Either may be a saddle. This method missed our own marks against measurements. In r²SCAN+rVV10, dimers' binding on metals had a median error of 47% (0.09 eV; always guessing the measured median gives 34%), too strong in 6 of 14, with the right sign in 10 of 11 changes over 0.1 eV. Lone atoms' binding, nearly all on metals, had a median error of 26% (0.53 eV; always guessing the measured median gives 15%), too strong in 21 of 26, with the right sign in 48 of 62 changes over 0.1 eV. Whether the flat cluster of six is the lower gave the observed wetting in 50 of 59 pairs, and wrongly said 'wets' in 9 and 'does not wet' in 0, while guessing that metals alone are wetted gets 50. No nitride, silica or passivated face was among these. The search can miss a form's lowest cluster, and the slab, its mesh or a sheet's cell can be too small. A search of twice the effort from another seed, on 25 random pairs whose surface mostly stays intact, ended over 0.1 eV lower for 8 of 129 structures and as much higher for 1 (by at most 1.2 eV, or 11% of that one's binding against free atoms). It found 6 forms that the first hadn't, and missed 3. With a denser mesh (and a metal one layer thicker) or a wider sheet, the binding per atom of 12 clusters of four against free atoms moved by at most 0.09 eV (2%). Heaped less flat moved by at most 0.11 eV (10% of its mean size), but for one case whose new search missed the lowest heap, by 2.0 eV."], "members": [{"member": "2 atoms", "note": "Its own record lists doubts.", "PBEsol": 0.71, "r²SCAN+rVV10": 0.73, "RPBE": 0.88}, {"member": "3 atoms", "note": "Its own record lists doubts.", "PBEsol": 0.47, "r²SCAN+rVV10": 0.62, "RPBE": 0.54}, {"member": "4 atoms", "note": "Its own record lists doubts.", "PBEsol": 1.72, "r²SCAN+rVV10": 1.61, "RPBE": 1.7}, {"member": "5 atoms", "note": "Its own record lists doubts.", "PBEsol": 0.75, "r²SCAN+rVV10": 0.92, "RPBE": 0.79}, {"member": "6 atoms", "note": "Its own record lists doubts.", "PBEsol": 1.46, "r²SCAN+rVV10": 1.39, "RPBE": 1.49}], "agreement": {"margin": 0.05, "all methods": {"on_each_member's_sign": {"agree": 5, "disagree": 0}, "on_each_pair's_order": {"agree": 9, "disagree": 1}}, "r²SCAN+rVV10 against PBEsol": {"on_each_member's_sign": {"agree": 5, "disagree": 0}, "on_each_pair's_order": {"agree": 9, "disagree": 0, "too_close_to_tell": 1}, "mean_difference": 0.032, "mean_absolute_difference_as_percent_of_the_mean_size": 10.2, "mean_absolute_difference_in_changes_between_members_as_percent_of_their_mean_size": 24.0}, "RPBE against PBEsol": {"on_each_member's_sign": {"agree": 5, "disagree": 0}, "on_each_pair's_order": {"agree": 9, "disagree": 0, "too_close_to_tell": 1}, "mean_difference": 0.058, "mean_absolute_difference_as_percent_of_the_mean_size": 6.5, "mean_absolute_difference_in_changes_between_members_as_percent_of_their_mean_size": 12.9}}}, {"quantity": "energy per atom over the bulk metal, in eV", "methods_and_checks": ["Slab DFT in our DFT code, on the lowest flat and heaped clusters that a search with learned potentials and DFT found. Each semilocal method relaxed those, and any hybrid's or VASP's values are single points. A positive binding is a gain. One that breaks or much stretches a bond of the slab counts as reacted, and is used only where no other was found, or where most clusters react. A cluster is heaped if an atom sits on top of others, or stands over 1.2 Å above one and clearly further from the slab, so an upright one counts. Any other is called flat, and can be tilted, puckered or even three-dimensional. Either may be a saddle. This method missed our own marks against measurements. In r²SCAN+rVV10, dimers' binding on metals had a median error of 47% (0.09 eV; always guessing the measured median gives 34%), too strong in 6 of 14, with the right sign in 10 of 11 changes over 0.1 eV. Lone atoms' binding, nearly all on metals, had a median error of 26% (0.53 eV; always guessing the measured median gives 15%), too strong in 21 of 26, with the right sign in 48 of 62 changes over 0.1 eV. Whether the flat cluster of six is the lower gave the observed wetting in 50 of 59 pairs, and wrongly said 'wets' in 9 and 'does not wet' in 0, while guessing that metals alone are wetted gets 50. No nitride, silica or passivated face was among these. The search can miss a form's lowest cluster, and the slab, its mesh or a sheet's cell can be too small. A search of twice the effort from another seed, on 25 random pairs whose surface mostly stays intact, ended over 0.1 eV lower for 8 of 129 structures and as much higher for 1 (by at most 1.2 eV, or 11% of that one's binding against free atoms). It found 6 forms that the first hadn't, and missed 3. With a denser mesh (and a metal one layer thicker) or a wider sheet, the binding per atom of 12 clusters of four against free atoms moved by at most 0.09 eV (2%). Heaped less flat moved by at most 0.11 eV (10% of its mean size), but for one case whose new search missed the lowest heap, by 2.0 eV."], "members": [{"member": "2 atoms", "note": "Its own record lists doubts.", "PBEsol": 1.92, "r²SCAN+rVV10": 1.96, "RPBE": 1.74}, {"member": "3 atoms", "note": "Its own record lists doubts.", "PBEsol": 1.88, "r²SCAN+rVV10": 1.88, "RPBE": 1.71}, {"member": "4 atoms", "note": "Its own record lists doubts.", "PBEsol": 1.55, "r²SCAN+rVV10": 1.59, "RPBE": 1.4}, {"member": "5 atoms", "note": "Its own record lists doubts.", "PBEsol": 1.55, "r²SCAN+rVV10": 1.55, "RPBE": 1.4}, {"member": "6 atoms", "note": "Its own record lists doubts.", "PBEsol": 1.42, "r²SCAN+rVV10": 1.45, "RPBE": 1.28}], "agreement": {"margin": 0.04, "all methods": {"on_each_member's_sign": {"agree": 5, "disagree": 0}, "on_each_pair's_order": {"agree": 8, "disagree": 0, "too_close_to_tell": 2}}, "r²SCAN+rVV10 against PBEsol": {"on_each_member's_sign": {"agree": 5, "disagree": 0}, "on_each_pair's_order": {"agree": 8, "disagree": 0, "too_close_to_tell": 2}, "mean_difference": 0.022, "mean_absolute_difference_as_percent_of_the_mean_size": 1.3, "mean_absolute_difference_in_changes_between_members_as_percent_of_their_mean_size": 9.0}, "RPBE against PBEsol": {"on_each_member's_sign": {"agree": 5, "disagree": 0}, "on_each_pair's_order": {"agree": 8, "disagree": 0, "too_close_to_tell": 2}, "mean_difference": -0.158, "mean_absolute_difference_as_percent_of_the_mean_size": 9.5, "mean_absolute_difference_in_changes_between_members_as_percent_of_their_mean_size": 7.5}}}]}